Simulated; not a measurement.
{"formula": "BaAgB3S6", "space_group": "Cc", "property": "orbital make-up of the electronic states", "method": {"name": "r²SCAN, with Löwdin's projections of the states", "program": "our DFT code", "known_error": "In our tests on 61 crystals, our DFT code and VASP agreed within 0.05 eV on a centre and 1 point on a share nine times in ten, but another choice of orbitals often changes a share by 10 to 60% of itself, and typically moves a centre by 0.1 eV, or by 0.3 for an early metal's d and 0.7 for a metal's p."}, "notes": ["Our DFT code projects the states on free atoms' orbitals, made orthogonal by Löwdin's method, and our own script averages over energy, so counts and shares are approximate.", "A shell's centre is the mean energy of the middle 80% of its filled states, over all its element's atoms, and its marks are the means around their 10% and 90% points. Its count includes its share of the bonds, so a formally empty shell has one too.", "Energies are from the valence-band top, and states are counted down to −12 eV, or −17 for Ba 5p, B 2p and S 3p. A shell may have gaps between its marks, so its centre is a mean and needn't be a level. Weight in a distant band can pull a mark far out, and the centre too.", "The shares of the highest filled and the lowest empty state are means over any states that are degenerate with them. Those within 0.3 eV can differ, since a flatter band nearby can outweigh that state.", "The rest of the states lies in shells that aren't named, such as most elements' outer s, or in no orbital, as between the atoms. Most metals' empty p shells aren't projected on, so their neighbours' counts and shares take in part of that weight.", "The empty d shell of Ba is projected on for the shares, and not for the counts.", "The d shell of Ba is wide enough to take in part of the neighbours' states, so its weight in the filled states can be too high.", "These states are calculated without spin–orbit coupling, which would split Ba 5p.", "The remaining notes are on the crystal's structure and ground state.", "r²SCAN puts Cu's and Ag's filled d levels too high, so such a compound's gap is typically 0.6 to 1.1 eV too narrow, and can close."], "structure": {"cell": {"a": 15.335, "b": 8.971, "c": 8.278, "beta": 118.25}, "sites": [["Ag", "4a", 0, 0.1153, 0], ["Ba", "4a", 0.1608, 0.372, 0.4633], ["B", "4a", 0.2026, 0.0449, 0.8953], ["B", "4a", 0.3294, 0.3174, 0.9184], ["B", "4a", 0.4194, 0.0085, 0.9891], ["S", "4a", 0.0244, 0.3953, 0.0317], ["S", "4a", 0.089, 0.0365, 0.3587], ["S", "4a", 0.2093, 0.2479, 0.8814], ["S", "4a", 0.3029, 0.0832, 0.4341], ["S", "4a", 0.3263, 0.4912, 0.3588], ["S", "4a", 0.4422, 0.2083, 0.9982]], "relaxed_in": "r²SCAN", "starting_structure": "a guess, made by putting other elements into another crystal's structure, and relaxing or resizing it with learned potentials"}, "values": {"filled_shells": {"Ag 4d": {"electrons_per_atom": 9.9, "centre_eV": -2.46, "lower_mark_eV": -3.8, "upper_mark_eV": -0.7}, "Ba 5p": {"electrons_per_atom": 6.0, "centre_eV": -12.4, "lower_mark_eV": -13.1, "upper_mark_eV": -12.0}, "B 2p": {"electrons_per_atom": 2.3, "centre_eV": null, "lower_mark_eV": null, "upper_mark_eV": -2.3}, "S 3p": {"electrons_per_atom": 4.5, "centre_eV": -2.92, "lower_mark_eV": -6.5, "upper_mark_eV": -0.7}}, "shares_within_0.3_eV_of_the_valence_band_top_percent": {"S 3p": 66, "Ag 4d": 25, "B 2p": 3, "Ba 5d": 2, "the rest": 4}, "shares_within_0.3_eV_of_the_conduction_band_bottom_percent": {"B 2p": 56, "S 3p": 22, "Ba 5d": 10, "Ag 4d": 1, "the rest": 12}, "shares_of_the_highest_filled_state_percent": {"S 3p": 69, "Ag 4d": 23, "Ba 5d": 3, "B 2p": 2, "the rest": 4}, "shares_of_the_lowest_empty_state_percent": {"B 2p": 55, "S 3p": 19, "Ba 5d": 15, "the rest": 11}}, "ground_state": {"method": "r²SCAN", "program": "our DFT code", "energy_above_hull_meV_per_atom": 0, "magnetic_order": "none"}, "notes_on_the_results": {"notes": ["Part of B 2p lies far down, among the s bands, which pull its lower mark down to −13.6 eV, and can pull its centre too, which comes out at −6.48 eV, so neither is given as a value.", "The highest energy at which Ba 5p holds most of the states is −11.88 eV, and the next band begins 4.20 eV above that."]}, "run_times": {"this_property": ["Our DFT code, r²SCAN single point with density of states, 2 runs (22 atoms, 4×4×4 k-mesh, 8×8×8 k-mesh for the density of states): 1.8 to 2.1 min each on 16 vCPUs (AMD EPYC).", "Of these, the runs added for the analysis of the shells (methods run: r²SCAN) used 34 vCPU-minutes.", "Of these, the runs added for the analysis of the band edges (methods run: r²SCAN) used 28 vCPU-minutes.", "A calculation may also rest on runs that weren't added for it."]}}